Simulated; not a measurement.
{"material": "R-3m CdCN₂(11-20) on F-43m ScAuSn(110)", "family": "junctions of semiconductors and insulators", "design": {"substrate": "ScAuSn", "film": "CdCN2", "fit": 1}, "method": "One abrupt interface between two stoichiometric slabs in vacuum, at 0 K, with the film strained to the substrate. Indices are on the axes of each space group's standard setting. Each crystal was relaxed beforehand in r²SCAN+rVV10 in VASP. The learned potential PET-MAD ranked its faces and endings, and with D3 chose the arrangement, and but for magnetic metals and some other magnets set the film's thinning and inner displacements and each slab's far face, which DFT holds as they are. r²SCAN+rVV10 in our DFT code (PAW, 480 eV, dipole correction) relaxed up to 6 Å on each side of the interface, and the same atoms of each slab alone, for up to three pairs of endings. The values are those of the pair with the highest work of separation less the cost of its two cuts, which is the potential's less what the bare slabs gain in DFT. Band edges are those of the unstrained bulk crystals in HSE06, plus any spin–orbit shift from r²SCAN in VASP, lined up by the atoms' potentials in each slab's middle, and followed to the interface along any field there.", "check_against_measurements": {"summary": "The valence offsets were compared with published measurements on 103 pairs, whatever face was measured, and the conduction offsets on 40, many of them derived from measured gaps. They were 0.91 and 0.93 eV off (root mean square). Half of the valence offsets were within 0.38 eV, but 19 missed by over 1 eV, and the worst by 3.9 eV. Sorted afterwards, those with a face that is said to be made neutral by a partly filled plane, or with a warning of a field, did no better than predicting no change, and those with a gap of over 6 eV were about 1.2 eV off. The work and the dipole are unchecked. About a fifth of the library was added after this comparison: most of its magnets, ordered alloys and semimetals, every crystal of over 24 atoms, and those with Pr, Nd or a noble gas.", "properties": {"valence offset": {"bar": "missed, with a mean error in a change of 0.92 eV, against a bar of 0.35 and 1.76 for predicting no change", "least_change_taken_as_resolved": "0.95 eV"}, "conduction offset": {"bar": "missed, with a mean error in a change of 0.70 eV, against a bar of 0.35 and 1.42 for predicting no change", "least_change_taken_as_resolved": "0.95 eV"}}}, "known_limit": "Our DFT code often warns that a k-mesh, which is shifted off Γ, lacks the crystal's symmetry. For 107 bulk crystals with that warning, the HSE06 gaps were within 0.1 eV of VASP's. Its effect on the slabs is untested.", "warnings": ["Nothing tests how far the two crystals would react in time, or whether this interface could be grown. Other faces, endings or oxygen contents can give very different values."], "caution": "Some of these results are doubtful; see the notes after them.", "substrate": {"formula": "ScAuSn", "space_group": "F-43m", "lattice_lengths_A": [6.45, 6.45, 6.45], "face": "(110)", "cells_in_the_ending": 1, "outer_planes_before_relaxing": "ScAuSn, ScAuSn at 2.3 Å", "on_the_relaxed_bare_face": "each element's outermost atom lies at a depth of 0.0 Å for Sn, 0.3 Å for Sc and 0.3 Å for Au", "hse06_gap_eV": 0.16, "r2scan_rvv10_gap_without_spin_orbit_coupling_eV": 0.22, "spin_orbit_coupling_included": true, "bare_ionisation_energy_eV": 4.17, "bare_electron_affinity_eV": 4.01}, "film": {"formula": "CdCN2", "space_group": "R-3m", "lattice_lengths_A": [3.533, 3.533, 14.586], "face": "(11-20)", "cells_in_the_ending": 1, "outer_planes_before_relaxing": "CdCN₂, CdCN₂ at 1.8 Å", "on_the_relaxed_bare_face": "each element's outermost atom lies at a depth of 0.0 Å for C, 0.0 Å for N and 0.2 Å for Cd", "note": "The lattice lengths are the unstrained crystal's, and the bare levels the strained film's.", "hse06_gap_eV": 3.6, "r2scan_rvv10_gap_without_spin_orbit_coupling_eV": 2.73, "spin_orbit_coupling_included": true, "bare_ionisation_energy_eV": 5.56, "bare_electron_affinity_eV": 1.96}, "fit": "3 cells of CdCN₂(11-20) on 3 of ScAuSn(110), with [2-201] along [001], in 88.2 Å² and 222 atoms; the film is strained by +3.4% and −4.4% in the plane and +0.9% along its normal", "values": {"valence_offset_eV": -2.21, "conduction_offset_eV": 1.24, "work_of_separation_J_per_m2": 1.61, "shortest_distance_across_A": 2.09, "interface_dipole_eV": -0.81, "alignment": "straddling (type I), with the lower conduction edge in ScAuSn and the higher valence edge in ScAuSn"}, "standard_errors": {}, "definitions": {"valence_offset_eV": "The film's valence edge less the substrate's.", "conduction_offset_eV": "The film's conduction edge less the substrate's.", "work_of_separation_J_per_m2": "The energy to part the interface into two relaxed slabs, with the film still strained.", "shortest_distance_across_A": "The shortest distance between an atom of the substrate and one of the film.", "interface_dipole_eV": "How far joining raises the film's levels against the substrate's, from where a common vacuum level puts them."}, "search": ["the learned potential PET-MAD, with D3's dispersion, relaxed 32 placings, and has a work of separation of 1.62 J/m² for this one", "ScAuSn ends, before relaxing and in one cell of its face, in ScAuSn, ScAuSn at 2.3 Å", "CdCN₂ ends, before relaxing and in one cell of its face, in CdCN₂, CdCN₂ at 1.8 Å"], "other_endings": [], "bonding": "shortest distance across 2.09 Å (N–Sc, the film's atom first); contacts within 1.17 times their covalent radii and 0.7 Å of both atoms' shortest: N–Sc 5.7 per nm² at 2.09–2.40 Å, Cd–Au 2.3 per nm² at 2.61–2.72 Å, Cd–Sn 3.4 per nm² at 2.96–3.13 Å", "structure": {"cell_A": [[0.0, 6.45, 0.0], [-13.682, 0.0, 0.0], [0.0, 0.0, 56.0]], "symbols": "Sc Au Sn Sc Au Sn Sc Au Sn Sc Au Sn Sc Au Sn Sc Au Sn Sc Au Sn Sc Au Sn Sc Au Sn Sc Au Sn Sc Au Sn Sc Au Sn Sc Au Sn Sc Au Sn Sc Au Sn Sc Au Sn Sc Au Sn Sc Au Sn Sc Au Sn Sc Au Sn Sc Au Sn Sc Au Sn Sc Au Sn Sc Au Sn Sc Au Sn Sc Au Sn Sc Au Sn Sc Au Sn Sc Au Sn Sc Au Sn Cd C N N Cd C N N Cd C N N Cd C N N Cd C N N Cd C N N Cd C N N Cd C N N Cd C N N Cd C N N Cd C N N Cd C N N Cd C N N Cd C N N Cd C N N Cd C N N Cd C N N Cd C N N Cd C N N Cd C N N Cd C N N Cd C N N Cd C N N Cd C N N Cd C N N Cd C N N Cd C N N Cd C N N Cd C N N Cd C N N Cd C N N Cd C N N Cd C N N", "substrate_atoms": 90, "positions_from_the_learned_potential_A": [[-6.84, 3.28, 7.89], [-9.12, 4.96, 7.84], [-6.85, 0.13, 7.56], [-9.12, 0.0, 10.05], [-6.84, 1.58, 10.08], [-9.12, 3.2, 10.07], [-6.84, 3.22, 12.35], [-9.12, 4.84, 12.35], [-6.84, 0.0, 12.35], [-4.56, 0.0, 14.63], [-6.84, 1.61, 14.63], [-9.12, 3.22, 14.63], [-6.84, 3.22, 16.91], [-4.56, 4.84, 16.91], [-6.84, 0.0, 16.91], [-9.12, 0.0, 19.19], [-6.84, 1.61, 19.19], [-4.56, 3.22, 19.19], [-6.84, 3.22, 21.47], [-9.12, 4.84, 21.47], [-6.84, 0.0, 21.47], [-9.12, 0.0, 23.75], [-6.84, 1.61, 23.75], [-9.12, 3.22, 23.75], [-6.78, 3.17, 26.05], [-9.13, 4.8, 26.11], [-6.87, 6.36, 25.99], [-9.14, 6.06, 28.76], [-6.78, 1.35, 28.24], [-9.0, 2.91, 28.18], [-2.28, 3.28, 7.89], [-4.56, 4.96, 7.84], [-2.29, 0.13, 7.56], [-4.56, 0.0, 10.05], [-2.28, 1.58, 10.08], [-4.56, 3.2, 10.07], [-2.28, 3.22, 12.35], [-4.56, 4.84, 12.35], [-2.28, 0.0, 12.35], [-0.0, 0.0, 14.63], [-2.28, 1.61, 14.63], [-4.56, 3.22, 14.63], [-2.28, 3.22, 16.91], [-0.0, 4.84, 16.91], [-2.28, 0.0, 16.91], [-4.56, 0.0, 19.19], [-2.28, 1.61, 19.19], [-0.0, 3.22, 19.19], [-2.28, 3.22, 21.47], [-4.56, 4.84, 21.47], [-2.28, 0.0, 21.47], [-4.56, 0.0, 23.75], [-2.28, 1.61, 23.75], [-4.56, 3.22, 23.75], [-2.26, 3.37, 25.88], [-4.56, 4.85, 26.02], [-2.29, 0.02, 25.97], [-4.39, 6.36, 28.36], [-2.35, 1.92, 27.99], [-4.71, 3.27, 28.42], [-11.4, 3.28, 7.89], [-0.0, 4.96, 7.84], [-11.41, 0.13, 7.56], [-13.68, 0.0, 10.05], [-11.4, 1.58, 10.08], [-0.0, 3.2, 10.07], [-11.4, 3.22, 12.35], [0.0, 4.84, 12.35], [-11.4, 0.0, 12.35], [-9.12, 0.0, 14.63], [-11.4, 1.61, 14.63], [0.0, 3.22, 14.63], [-11.4, 3.22, 16.91], [-9.12, 4.84, 16.91], [-11.4, 0.0, 16.91], [0.0, 0.0, 19.19], [-11.4, 1.61, 19.19], [-9.12, 3.22, 19.19], [-11.4, 3.22, 21.47], [0.0, 4.84, 21.47], [-11.4, 0.0, 21.47], [0.0, 0.0, 23.75], [-11.4, 1.61, 23.75], [0.0, 3.22, 23.75], [-11.46, 3.3, 25.98], [-13.67, 4.92, 26.08], [-11.38, 0.02, 26.12], [-0.36, 6.41, 28.57], [-11.47, 1.75, 28.19], [-0.07, 3.36, 28.44], [-7.2, 0.55, 48.21], [-2.64, 1.62, 48.44], [-3.17, 2.73, 48.41], [-2.1, 0.51, 48.43], [-4.92, 2.69, 46.78], [-4.92, 5.92, 46.59], [-5.58, 0.5, 46.57], [-13.39, 2.74, 46.58], [-7.21, 0.55, 44.82], [-2.64, 1.62, 44.89], [-3.37, 2.61, 44.89], [-1.92, 0.63, 44.9], [-4.93, 2.7, 43.1], [-4.93, 5.92, 43.1], [-5.63, 0.48, 43.1], [-13.35, 2.77, 43.1], [-7.21, 0.55, 41.32], [-2.65, 1.62, 41.31], [-3.35, 2.63, 41.31], [-1.95, 0.62, 41.32], [-4.93, 2.7, 39.53], [-4.93, 5.92, 39.53], [-5.63, 0.48, 39.53], [-13.35, 2.77, 39.53], [-7.21, 0.55, 37.75], [-2.65, 1.62, 37.75], [-3.35, 2.63, 37.75], [-1.95, 0.62, 37.75], [-4.93, 2.7, 35.97], [-4.93, 5.92, 35.97], [-5.63, 0.48, 35.97], [-13.35, 2.77, 35.97], [-7.2, 0.55, 34.25], [-2.65, 1.61, 34.23], [-3.36, 2.6, 34.24], [-1.93, 0.62, 34.22], [-4.94, 2.71, 32.56], [-4.85, 5.89, 32.4], [-5.55, 0.45, 32.49], [-13.24, 2.87, 32.36], [-2.71, 4.11, 30.52], [-2.56, 0.84, 30.56], [-2.58, 1.69, 31.41], [-2.5, 6.42, 29.63], [-11.76, 2.7, 48.21], [-7.2, 3.77, 48.44], [-7.73, 4.88, 48.41], [-6.66, 2.66, 48.43], [-9.48, 4.84, 46.78], [-9.48, 1.62, 46.59], [-10.14, 2.65, 46.57], [-4.27, 4.89, 46.58], [-11.77, 2.7, 44.82], [-7.2, 3.77, 44.89], [-7.93, 4.76, 44.89], [-6.48, 2.78, 44.9], [-9.49, 4.85, 43.1], [-9.49, 1.62, 43.1], [-10.19, 2.63, 43.1], [-4.23, 4.92, 43.1], [-11.77, 2.7, 41.32], [-7.21, 3.77, 41.31], [-7.91, 4.78, 41.31], [-6.51, 2.77, 41.32], [-9.49, 4.85, 39.53], [-9.49, 1.62, 39.53], [-10.19, 2.63, 39.53], [-4.23, 4.92, 39.53], [-11.77, 2.7, 37.75], [-7.21, 3.77, 37.75], [-7.91, 4.78, 37.75], [-6.51, 2.77, 37.75], [-9.49, 4.85, 35.97], [-9.49, 1.62, 35.97], [-10.19, 2.63, 35.97], [-4.23, 4.92, 35.97], [-11.77, 2.73, 34.21], [-7.27, 3.79, 34.17], [-7.98, 4.79, 34.07], [-6.55, 2.81, 34.28], [-9.54, 5.0, 32.37], [-9.42, 1.75, 32.25], [-10.15, 2.74, 32.21], [-4.15, 4.89, 32.35], [-6.97, 0.78, 30.77], [-7.47, 3.88, 30.52], [-8.31, 4.42, 29.76], [-6.73, 3.3, 31.26], [-2.64, 4.85, 48.21], [-11.76, 5.92, 48.44], [-12.29, 0.58, 48.41], [-11.22, 4.81, 48.43], [-0.36, 0.54, 46.78], [-0.36, 3.77, 46.59], [-1.02, 4.8, 46.57], [-8.83, 0.59, 46.58], [-2.65, 4.85, 44.82], [-11.77, 5.92, 44.89], [-12.49, 0.46, 44.89], [-11.04, 4.93, 44.9], [-0.37, 0.55, 43.1], [-0.37, 3.77, 43.1], [-1.07, 4.78, 43.1], [-8.79, 0.62, 43.1], [-2.65, 4.85, 41.32], [-11.77, 5.92, 41.31], [-12.47, 0.48, 41.31], [-11.07, 4.92, 41.32], [-0.37, 0.55, 39.53], [-0.37, 3.77, 39.53], [-1.07, 4.78, 39.53], [-8.79, 0.62, 39.53], [-2.65, 4.85, 37.75], [-11.77, 5.92, 37.75], [-12.47, 0.48, 37.75], [-11.07, 4.92, 37.75], [-0.37, 0.55, 35.97], [-0.37, 3.77, 35.97], [-1.07, 4.78, 35.97], [-8.79, 0.62, 35.97], [-2.63, 4.84, 34.22], [-11.79, 5.95, 34.1], [-12.51, 0.5, 34.09], [-11.06, 4.96, 34.12], [-0.45, 0.61, 32.45], [-0.38, 3.79, 32.31], [-1.21, 4.69, 32.26], [-8.7, 0.75, 32.34], [-11.76, 2.94, 30.61], [-11.86, 6.13, 30.4], [-13.05, 0.01, 30.46], [-10.69, 5.76, 30.36]], "relaxed_positions_A": [[-6.84, 3.28, 7.89], [-9.12, 4.96, 7.84], [-6.85, 0.13, 7.56], [-9.12, 0.0, 10.05], [-6.84, 1.58, 10.08], [-9.12, 3.2, 10.07], [-6.84, 3.22, 12.35], [-9.12, 4.84, 12.35], [-6.84, 0.0, 12.35], [-4.56, 0.0, 14.63], [-6.84, 1.61, 14.63], [-9.12, 3.22, 14.63], [-6.84, 3.22, 16.91], [-4.56, 4.84, 16.91], [-6.84, 0.0, 16.91], [-9.12, 0.0, 19.19], [-6.84, 1.61, 19.19], [-4.56, 3.22, 19.19], [-6.84, 3.22, 21.47], [-9.12, 4.84, 21.47], [-6.84, 0.0, 21.47], [-9.12, 0.0, 23.75], [-6.84, 1.61, 23.75], [-9.12, 3.22, 23.75], [-6.79, 3.2, 26.06], [-9.14, 4.79, 26.13], [-6.88, 6.37, 26.0], [-9.1, 6.07, 28.77], [-6.77, 1.41, 28.21], [-9.03, 2.89, 28.21], [-2.28, 3.28, 7.89], [-4.56, 4.96, 7.84], [-2.29, 0.13, 7.56], [-4.56, 0.0, 10.05], [-2.28, 1.58, 10.08], [-4.56, 3.2, 10.07], [-2.28, 3.22, 12.35], [-4.56, 4.84, 12.35], [-2.28, 0.0, 12.35], [0.0, 0.0, 14.63], [-2.28, 1.61, 14.63], [-4.56, 3.22, 14.63], [-2.28, 3.22, 16.91], [0.0, 4.84, 16.91], [-2.28, 0.0, 16.91], [-4.56, 0.0, 19.19], [-2.28, 1.61, 19.19], [0.0, 3.22, 19.19], [-2.28, 3.22, 21.47], [-4.56, 4.84, 21.47], [-2.28, 0.0, 21.47], [-4.56, 0.0, 23.75], [-2.28, 1.61, 23.75], [-4.56, 3.22, 23.75], [-2.28, 3.35, 25.88], [-4.57, 4.86, 26.01], [-2.29, -0.0, 25.94], [-4.4, 6.4, 28.31], [-2.37, 1.84, 27.91], [-4.66, 3.3, 28.39], [-11.4, 3.28, 7.89], [-0.0, 4.96, 7.84], [-11.41, 0.13, 7.56], [-13.68, 0.0, 10.05], [-11.4, 1.58, 10.08], [-0.0, 3.2, 10.07], [-11.4, 3.22, 12.35], [0.0, 4.84, 12.35], [-11.4, 0.0, 12.35], [-9.12, 0.0, 14.63], [-11.4, 1.61, 14.63], [0.0, 3.22, 14.63], [-11.4, 3.22, 16.91], [-9.12, 4.84, 16.91], [-11.4, 0.0, 16.91], [0.0, 0.0, 19.19], [-11.4, 1.61, 19.19], [-9.12, 3.22, 19.19], [-11.4, 3.22, 21.47], [0.0, 4.84, 21.47], [-11.4, 0.0, 21.47], [0.0, 0.0, 23.75], [-11.4, 1.61, 23.75], [0.0, 3.22, 23.75], [-11.46, 3.27, 26.02], [-13.67, 4.91, 26.07], [-11.39, 0.0, 26.1], [-0.4, 6.43, 28.52], [-11.53, 1.72, 28.19], [-0.17, 3.39, 28.43], [-7.12, 0.63, 48.12], [-2.55, 1.7, 48.35], [-3.08, 2.81, 48.32], [-2.02, 0.59, 48.34], [-4.83, 2.78, 46.69], [-4.84, 6.0, 46.5], [-5.5, 0.58, 46.48], [-13.3, 2.83, 46.49], [-7.12, 0.63, 44.73], [-2.56, 1.71, 44.8], [-3.28, 2.69, 44.8], [-1.83, 0.72, 44.81], [-4.84, 2.78, 43.01], [-4.84, 6.01, 43.01], [-5.54, 0.56, 43.01], [-13.26, 2.85, 43.01], [-7.12, 0.63, 41.23], [-2.56, 1.71, 41.23], [-3.26, 2.71, 41.23], [-1.86, 0.7, 41.23], [-4.84, 2.78, 39.44], [-4.84, 6.01, 39.44], [-5.54, 0.56, 39.44], [-13.26, 2.85, 39.45], [-7.12, 0.63, 37.66], [-2.56, 1.71, 37.66], [-3.26, 2.71, 37.66], [-1.86, 0.7, 37.66], [-4.84, 2.78, 35.88], [-4.84, 6.01, 35.88], [-5.54, 0.56, 35.88], [-13.26, 2.85, 35.88], [-7.13, 0.64, 34.14], [-2.54, 1.71, 34.21], [-3.27, 2.69, 34.22], [-1.82, 0.72, 34.17], [-4.77, 2.72, 32.41], [-4.81, 5.93, 32.4], [-5.51, 0.5, 32.45], [-13.17, 3.03, 32.29], [-2.56, 4.14, 30.31], [-2.58, 0.92, 30.56], [-2.6, 1.78, 31.4], [-2.52, 6.5, 29.63], [-11.68, 2.78, 48.12], [-7.11, 3.85, 48.35], [-7.65, 4.96, 48.32], [-6.58, 2.74, 48.34], [-9.39, 4.93, 46.69], [-9.4, 1.7, 46.5], [-10.06, 2.73, 46.48], [-4.18, 4.98, 46.49], [-11.68, 2.78, 44.73], [-7.12, 3.86, 44.8], [-7.84, 4.84, 44.8], [-6.39, 2.87, 44.81], [-9.4, 4.93, 43.01], [-9.4, 1.71, 43.01], [-10.1, 2.71, 43.01], [-4.14, 5.0, 43.01], [-11.68, 2.78, 41.23], [-7.12, 3.86, 41.23], [-7.82, 4.86, 41.23], [-6.42, 2.85, 41.23], [-9.4, 4.93, 39.44], [-9.4, 1.71, 39.44], [-10.1, 2.71, 39.44], [-4.14, 5.0, 39.45], [-11.68, 2.78, 37.66], [-7.12, 3.86, 37.66], [-7.82, 4.86, 37.66], [-6.42, 2.85, 37.66], [-9.4, 4.93, 35.88], [-9.4, 1.71, 35.88], [-10.1, 2.71, 35.88], [-4.14, 5.0, 35.88], [-11.68, 2.83, 34.09], [-7.16, 3.86, 34.1], [-7.9, 4.85, 34.0], [-6.44, 2.88, 34.21], [-9.44, 5.04, 32.27], [-9.43, 1.8, 32.23], [-10.15, 2.79, 32.17], [-4.11, 4.93, 32.36], [-6.94, 0.79, 30.74], [-7.42, 3.9, 30.58], [-8.29, 4.51, 29.91], [-6.66, 3.24, 31.23], [-2.56, 4.93, 48.12], [-11.67, 6.0, 48.35], [-12.21, 0.66, 48.32], [-11.14, 4.89, 48.34], [-0.27, 0.63, 46.69], [-0.28, 3.85, 46.5], [-0.93, 4.88, 46.48], [-8.74, 0.68, 46.49], [-2.56, 4.93, 44.73], [-11.68, 6.01, 44.8], [-12.4, 0.54, 44.8], [-10.95, 5.02, 44.81], [-0.28, 0.63, 43.01], [-0.28, 3.86, 43.01], [-0.98, 4.86, 43.01], [-8.7, 0.7, 43.01], [-2.56, 4.93, 41.23], [-11.68, 6.01, 41.23], [-12.38, 0.56, 41.23], [-10.98, 5.0, 41.23], [-0.28, 0.63, 39.44], [-0.28, 3.86, 39.44], [-0.98, 4.86, 39.44], [-8.7, 0.7, 39.45], [-2.56, 4.93, 37.66], [-11.68, 6.01, 37.66], [-12.38, 0.56, 37.66], [-10.98, 5.0, 37.66], [-0.28, 0.63, 35.88], [-0.28, 3.86, 35.88], [-0.98, 4.86, 35.88], [-8.7, 0.7, 35.88], [-2.55, 4.94, 34.1], [-11.7, 6.06, 34.03], [-12.42, 0.6, 34.0], [-10.97, 5.07, 34.07], [-0.41, 0.8, 32.35], [-0.31, 3.95, 32.28], [-1.15, 4.84, 32.21], [-8.71, 0.8, 32.32], [-11.68, 3.22, 30.45], [-11.89, 6.18, 30.38], [-13.01, 0.22, 30.4], [-10.79, 5.64, 30.33]], "largest_force_eV_per_A": 0.205}, "notes_on_the_results": {"warnings": ["The joined cell has rearranged, moving an atom of N in CdCN₂ by 1.4 Å, and another search could end elsewhere."]}, "run_times": ["structure search with the learned potential PET-MAD and D3 (222 atoms): 770 s on 16 vCPUs (AMD EPYC).", "r²SCAN+rVV10 potentials and edges of a bulk crystal in our DFT code, 2 runs (3 to 4 atoms): 4 s each on 16 vCPUs (AMD EPYC).", "HSE06 band edges of a bulk crystal in our DFT code, 2 runs (3 to 4 atoms): 6 to 10 s each on 16 vCPUs (AMD EPYC).", "r²SCAN+rVV10 relaxation of a slab in our DFT code, 3 runs (90 to 222 atoms): 114 to 3,424 s each on 16 vCPUs (AMD EPYC, Intel Xeon).", "r²SCAN+rVV10 single point of a slab in our DFT code, 3 runs (90 to 222 atoms): 63 to 670 s each on 16 vCPUs (AMD EPYC, Intel Xeon)."]}